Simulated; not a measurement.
{"reaction": "Ga(CH3)3 + Al(N(CH3)2)3 → Ga(N(CH3)2)(CH3)2 + Al(N(CH3)2)2(CH3)", "what": "Exchange of ligands in the gas: CH3 on Ga changes places with N(CH3)2 on the Al of Al(N(CH3)2)3.", "about": "One reaction of two uncharged molecules in the gas. The first is a precursor for atomic layer or chemical vapour deposition, a fragment of one or the product of its earlier exchanges, and the other a co-reactant, etchant, by-product or radical that it may meet. Such reactions run where doses overlap, and are only analogues of those on a surface. The reaction was listed by rule, so the same pair may react faster in another way, and its molecules may never have been made. Each is taken as a monomer, though some, such as BH3 and many of Al's, dimerise. Formulas show which atoms are joined, and no multiple bonds.", "method": {"program": "PySCF 2.15.1, in Gaussian basis sets with density fitting. Elements beyond Kr have scalar-relativistic core potentials, and lighter ones no relativity.", "search": "The learned potential OrbMol-v2 searched each molecule's shapes, conformers and spins. It sought the path from random guesses with the bonds half made, and by drawing the free molecules together, and followed each saddle down on both sides. Isomers of one complex are taken to interconvert freely.", "structures": "The lowest few forms of each molecule and the lowest path's saddles were relaxed in ωB97X-D3(BJ), in def2-TZVP with def2-SVP on C and H. So were that path's intermediates, and the reactants' complex and the deepest one where the potential binds them by over 34 kJ/mol, in one whole spin. That functional also gave the harmonic vibrations (by finite differences), the dipoles, the Mayer bond orders and the Hirshfeld charges, whose free atoms are spherical, spin-restricted Hartree–Fock ones.", "energies": "Single points on those structures in def2-TZVPD, with no counterpoise correction. ωB97M-V is the main method, and each molecule has the spin that is lowest in it. Open shells are unrestricted, and so is a singlet saddle, pair's complex or molecule with a partly filled d shell, where ωB97X-D3(BJ) finds that lower. Those states were tested for stability only in that functional, from which the others start. The d⁰ molecules of Cr, Ru and Os were tested too, unless a doubt says otherwise, but are taken as open shells only where all four functionals prefer that by 8 kJ/mol or more, since exact exchange favours it. Other singlet molecules are restricted and untested. r²SCAN has no exact exchange, and usually puts barriers too low. Spin–orbit coupling is left out, but for the levels of free O, OH and halogen atoms, which are from separate first-order PBE0 runs in our DFT code.", "thermal_terms": "Ideal gases at 1 bar, of rigid rotors with unscaled harmonic vibrations, each in one conformer. The entropy of modes under about 100 cm⁻¹ is damped by Grimme's formula. All the methods share these terms.", "rates": "Transition-state theory from the free reactants over each saddle, with Eckart's tunnelling. That is in series with their meeting, as hard spheres 5 Å across, and with the products' parting, by detailed balance with such a meeting (or for a single product, with its falling apart at kT/h). They're forward rates, in the limit of high pressure, with any complex in a steady state. An error of 10 kJ/mol changes one eightfold at 300 °C. The shared entropies' error can be tenfold too, and isn't in the spread."}, "known_errors": ["Against measurements on small molecules, ωB97M-V missed three of our five marks. Its reaction enthalpies are off by 7 kJ/mol on average (8%) in 27 cases with no transition metal, which passed, and by 20 (24%) in 14 with one, which missed. Its 16 rates of abstraction are off threefold on average, which passed. Its 12 other rates are off twentyfold, and their changes between like cases by 106%, which missed. The worst are its only two of transition metals: Ti(NMe2)4 with NH3 is ten million times too slow, for no known reason, and Fe(CO)4 with H2, which changes spin, 20,000 times too fast. Its 20 activation energies are off by 7 kJ/mol (42%), which missed. In that order CCSD(T), which lacks that Ti case, is off by 6%, 16%, elevenfold, eightfold and 21%. Four more cases have no calculated rate. Nearly all the rates are of silanes and germanes, and none is of Mo, W, Ru, Rh or Ir, nor of an exchange between centres, a silylation, an addition to an oxo or a transfer of O.", "In 47 random cases with a rate, most of them small, a separate search from other random starts gave one over ten times higher in 1 (2%), by 300,000 times, and over ten times lower in 2.", "DFT refines only the potential's lowest saddle for a stage, unless that fails. "], "molecules": {"Ga(CH3)3": {"spin": "singlet", "reacting_bonds": ["Ga–C 1.97 Å, order 1.03"], "charges_e": ["Ga +0.52"], "dipole_D": 0.0, "symmetry_number": 6}, "Al(N(CH3)2)3": {"spin": "singlet", "reacting_bonds": ["Al–N 1.78 Å, order 1.11"], "charges_e": ["Al +0.58"], "dipole_D": 0.0, "symmetry_number": 6}, "Ga(N(CH3)2)(CH3)2": {"spin": "singlet", "reacting_bonds": ["Ga–N 1.83 Å, order 1.11"], "charges_e": ["Ga +0.51"], "dipole_D": 0.15, "symmetry_number": 2}, "Al(N(CH3)2)2(CH3)": {"spin": "singlet", "reacting_bonds": ["Al–C 1.95 Å, order 1.10"], "charges_e": ["Al +0.57"], "dipole_D": 0.17, "symmetry_number": 2}}, "reaction_enthalpy_at_298_K_kJ_mol": {"ωB97M-V": 13.6, "PW6B95-D3(BJ)": 13.9, "PBE0-D3(BJ)": 11.9, "r²SCAN-D4": 10.3, "range": "3.6 kJ/mol, 29% of their mean size", "signs": "agree"}, "of_which_zero_point_kJ_mol": 1.2, "reaction_entropy_at_298_K_J_mol_K": 13.3, "ωB97M-V_reaction_free_energy_at_1_bar_kJ_mol": {"100 °C": 8.4, "200 °C": 6.7, "300 °C": 4.9, "400 °C": 3.1}, "paths": [{"whole_spin": "singlet", "tries": 88, "path": "The lowest found. A lower one may exist.", "stages": [{"no_barrier": "On the potential the free reactants can fall together into an intermediate with both the old and the new bonds with no barrier. ωB97X-D3(BJ) single points at 23 places on that approach, from +5 to -140 kJ/mol over those molecules in their lowest spins, show none over 4 kJ/mol, though one between two of them wouldn't show, and that functional and basis tend to bind more than ωB97M-V does."}, {"no_barrier": "On the potential the free products can fall together into an intermediate with both the old and the new bonds with no barrier. ωB97X-D3(BJ) single points at 22 places on that approach, from +5 to -152 kJ/mol over those molecules in their lowest spins, show none over 4 kJ/mol, though one between two of them wouldn't show, and that functional and basis tend to bind more than ωB97M-V does."}], "lowest_complexes_found": [{"what": "the products' complex", "enthalpy_over_the_free_reactants_at_298_K_kJ_mol": {"ωB97M-V": -196.8, "PW6B95-D3(BJ)": -189.3, "PBE0-D3(BJ)": -194.0, "r²SCAN-D4": -195.4, "range": "7.5 kJ/mol, 4% of their mean size", "signs": "agree"}, "entropy_at_298_K_J_mol_K": -213.7, "parting": ["Ga–C 3.90 Å, order 0.00", "Al–N 1.96 Å, order 0.63"], "forming": ["Ga–N 2.03 Å, order 0.58", "Al–C 1.97 Å, order 1.20"], "other_bonds_between_the_two": ["Ga–N 2.03 Å, order 0.58"], "charge_on_the_first_reactants_atoms_e": -0.14}, {"what": "an intermediate with both the old and the new bonds", "enthalpy_over_the_free_reactants_at_298_K_kJ_mol": {"ωB97M-V": -109.1, "PW6B95-D3(BJ)": -105.8, "PBE0-D3(BJ)": -110.8, "r²SCAN-D4": -112.1, "range": "6.3 kJ/mol, 6% of their mean size", "signs": "agree"}, "entropy_at_298_K_J_mol_K": -195.8, "parting": ["Ga–C 2.22 Å, order 0.51", "Al–N 1.94 Å, order 0.64"], "forming": ["Ga–N 2.01 Å, order 0.58", "Al–C 2.11 Å, order 0.71"], "charge_on_the_first_reactants_atoms_e": 0.03}]}], "rates": {"no_saddle": "The methods enter only by the reaction's free energy, so their agreement says nothing of the rate's error.", "°C": [100, 200, 300, 400], "log10_rate_constant_cm3_per_molecule_and_s": {"ωB97M-V": [-10.8, -10.3, -10.1, -9.9], "PW6B95-D3(BJ)": [-10.8, -10.4, -10.1, -9.9], "PBE0-D3(BJ)": [-10.6, -10.2, -9.9, -9.8], "r²SCAN-D4": [-10.4, -10.0, -9.9, -9.7], "range": [0.4, 0.4, 0.2, 0.2]}, "ωB97M-V_log10_chance_per_collision": [-1.2, -0.8, -0.6, -0.4], "ωB97M-V_limited_at_300_°C_by": "the products' parting, so this is only a ceiling, and the need to line up can make the real rate far lower"}, "doubts": ["Some of these results are doubtful; see the notes after them."], "notes_on_the_results": {"doubts": ["At 100 °C and 1 bar a complex's free energy in ωB97M-V is 118 kJ/mol under both the free reactants' and the products'. So once collisions have cooled it the pair can be held there, and the products may come far more slowly than this rate, which counts only free reactants."]}, "run_times": ["search over shapes, conformers and spins, with the learned potential OrbMol-v2, 3 runs (13 to 23 atoms): 19 to 64 s each on 4 vCPUs (Intel Xeon).", "ωB97X-D3(BJ) relaxations and vibrations, and single points in four functionals, in PySCF (13 atoms): 341 s on 4 vCPUs (Intel Xeon).", "search over shapes, conformers and spins, with the learned potential OrbMol-v2 (28 atoms): 123 s on 16 vCPUs (AMD EPYC).", "ωB97X-D3(BJ) relaxations and vibrations, and single points in four functionals, in PySCF (28 atoms): 1,302 s on 16 vCPUs (AMD EPYC).", "ωB97X-D3(BJ) relaxations and vibrations, and single points in four functionals, in PySCF, 2 runs (18 to 23 atoms): 558 to 1,244 s each on 8 vCPUs (AMD EPYC, Intel Xeon).", "search for a reaction's path, with the learned potential OrbMol-v2 (41 atoms): 2,598 s on 16 vCPUs (AMD EPYC).", "ωB97X-D3(BJ) single points along a path, in PySCF, 2 runs (41 atoms): 843 to 1,066 s each on 32 vCPUs (AMD EPYC).", "ωB97X-D3(BJ) relaxation of a complex, its vibrations, and single points in four functionals, in PySCF, 2 runs (41 atoms): 4,415 to 4,757 s each on 32 vCPUs (AMD EPYC, Intel Xeon)."]}